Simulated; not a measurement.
{"material": "Fm-3m SrO(100) on Pbcn MgNb₂O₆(110)", "family": "junctions of semiconductors and insulators", "design": {"substrate": "MgNb2O6", "film": "SrO", "fit": 1}, "method": "One abrupt interface between two stoichiometric slabs in vacuum, at 0 K, with the film strained to the substrate. Indices are on the axes of each space group's standard setting. Each crystal was relaxed beforehand in r²SCAN+rVV10 in VASP. The learned potential PET-MAD ranked its faces and endings, and with D3 chose the arrangement, and but for magnetic metals and some other magnets set the film's thinning and inner displacements and each slab's far face, which DFT holds as they are. r²SCAN+rVV10 in our DFT code (PAW, 480 eV, dipole correction) relaxed up to 6 Å on each side of the interface, and the same atoms of each slab alone, for up to three pairs of endings. The values are those of the pair with the highest work of separation less the cost of its two cuts, which is the potential's less what the bare slabs gain in DFT. Band edges are those of the unstrained bulk crystals in HSE06, plus any spin–orbit shift from r²SCAN in VASP, lined up by the atoms' potentials in each slab's middle, and followed to the interface along any field there.", "check_against_measurements": {"summary": "The valence offsets were compared with published measurements on 103 pairs, whatever face was measured, and the conduction offsets on 40, many of them derived from measured gaps. They were 0.91 and 0.93 eV off (root mean square). Half of the valence offsets were within 0.38 eV, but 19 missed by over 1 eV, and the worst by 3.9 eV. Sorted afterwards, those with a face that is said to be made neutral by a partly filled plane, or with a warning of a field, did no better than predicting no change, and those with a gap of over 6 eV were about 1.2 eV off. The work and the dipole are unchecked. About a fifth of the library was added after this comparison: most of its magnets, ordered alloys and semimetals, every crystal of over 24 atoms, and those with Pr, Nd or a noble gas.", "properties": {"valence offset": {"bar": "missed, with a mean error in a change of 0.92 eV, against a bar of 0.35 and 1.76 for predicting no change", "least_change_taken_as_resolved": "0.95 eV"}, "conduction offset": {"bar": "missed, with a mean error in a change of 0.70 eV, against a bar of 0.35 and 1.42 for predicting no change", "least_change_taken_as_resolved": "0.95 eV"}}}, "known_limit": "Our DFT code often warns that a k-mesh, which is shifted off Γ, lacks the crystal's symmetry. For 107 bulk crystals with that warning, the HSE06 gaps were within 0.1 eV of VASP's. Its effect on the slabs is untested.", "warnings": ["Only those faces of MgNb₂O₆ that have small cells were tried, so it may have one of lower energy.", "Nothing tests how far the two crystals would react in time, or whether this interface could be grown. Other faces, endings or oxygen contents can give very different values."], "substrate": {"formula": "MgNb2O6", "space_group": "Pbcn", "lattice_lengths_A": [14.157, 5.684, 5.014], "face": "(110)", "cells_in_the_ending": 1, "outer_planes_before_relaxing": "O₂, Mg₂Nb₂O₂ at 0.6 Å, O₂ at 0.8 Å, O₂ at 1.4 Å", "on_the_relaxed_bare_face": "each element's outermost atom lies at a depth of 0.0 Å for O, 0.9 Å for Nb and 1.0 Å for Mg", "hse06_gap_eV": 5.18, "r2scan_rvv10_gap_without_spin_orbit_coupling_eV": 4.09, "spin_orbit_coupling_included": true, "bare_ionisation_energy_eV": 8.33, "bare_electron_affinity_eV": 3.14}, "film": {"formula": "SrO", "space_group": "Fm-3m", "lattice_lengths_A": [5.149, 5.149, 5.149], "face": "(100)", "cells_in_the_ending": 1, "outer_planes_before_relaxing": "SrO, SrO at 2.6 Å", "on_the_relaxed_bare_face": "each element's outermost atom lies at a depth of 0.0 Å for Sr and 0.1 Å for O", "note": "The lattice lengths are the unstrained crystal's, and the bare levels the strained film's.", "hse06_gap_eV": 4.77, "r2scan_rvv10_gap_without_spin_orbit_coupling_eV": 3.75, "spin_orbit_coupling_included": true, "bare_ionisation_energy_eV": 4.62, "bare_electron_affinity_eV": -0.15}, "fit": "6 cells of SrO(100) on 1 of MgNb₂O₆(110), with [001] along [001], in 76.5 Å² and 228 atoms; the film is strained by −1.2% and −2.6% in the plane and +1.2% along its normal", "values": {"valence_offset_eV": 1.57, "conduction_offset_eV": 1.16, "work_of_separation_J_per_m2": 1.17, "shortest_distance_across_A": 1.93, "interface_dipole_eV": -2.14, "alignment": "staggered (type II), with the lower conduction edge in MgNb₂O₆ and the higher valence edge in SrO"}, "standard_errors": {}, "definitions": {"valence_offset_eV": "The film's valence edge less the substrate's.", "conduction_offset_eV": "The film's conduction edge less the substrate's.", "work_of_separation_J_per_m2": "The energy to part the interface into two relaxed slabs, with the film still strained.", "shortest_distance_across_A": "The shortest distance between an atom of the substrate and one of the film.", "interface_dipole_eV": "How far joining raises the film's levels against the substrate's, from where a common vacuum level puts them."}, "search": ["the learned potential PET-MAD, with D3's dispersion, relaxed 32 placings, and has a work of separation of 1.25 J/m² for this one", "MgNb₂O₆ ends, before relaxing and in one cell of its face, in O₂, Mg₂Nb₂O₂ at 0.6 Å, O₂ at 0.8 Å, O₂ at 1.4 Å", "SrO ends, before relaxing and in one cell of its face, in SrO, SrO at 2.6 Å"], "other_endings": [], "bonding": "shortest distance across 1.93 Å (O–Nb, the film's atom first); contacts within 1.17 times their covalent radii and 0.7 Å of both atoms' shortest: O–Nb 2.6 per nm² at 1.93–1.98 Å, Sr–O 7.8 per nm² at 2.50–2.72 Å, Sr–Mg 1.3 per nm² at 3.63 Å", "structure": {"cell_A": [[5.014, 0.0, 0.0], [0.0, 15.255, 0.0], [0.0, 0.0, 51.84]], "symbols": "O O O O Nb Nb Mg Mg O O O O O O Nb Nb O O O O Nb Nb O O O O O O Mg Mg Nb Nb O O O O O O O O Nb Nb Mg Mg O O O O O O Nb Nb O O O O Nb Nb O O O O O O Mg Mg Nb Nb O O O O O O O O Nb Nb Mg Mg O O O O O O Nb Nb O O O O Nb Nb O O O O O O Mg Mg Nb Nb O O O O O O O O Nb Nb Mg Mg O O O O O O Nb Nb O O O O Nb Nb O O O O O O Mg Mg Nb Nb O O O O Sr O Sr O Sr O Sr O Sr O Sr O Sr O Sr O Sr O Sr O Sr O Sr O Sr O Sr O Sr O Sr O Sr O Sr O Sr O Sr O Sr O Sr O Sr O Sr O Sr O Sr O Sr O Sr O Sr O Sr O Sr O Sr O Sr O Sr O Sr O Sr O Sr O Sr O Sr O Sr O Sr O Sr O", "substrate_atoms": 144, "positions_from_the_learned_potential_A": [[2.72, 7.2, 6.64], [4.8, 14.83, 6.64], [2.23, 4.47, 7.4], [0.28, 12.09, 7.39], [3.44, 5.85, 7.58], [4.08, 13.48, 7.58], [1.29, 0.38, 7.62], [1.21, 8.01, 7.61], [2.84, 1.59, 7.52], [4.68, 9.22, 7.52], [0.29, 6.28, 7.92], [2.21, 13.91, 7.92], [2.96, 11.53, 8.47], [4.57, 3.9, 8.48], [3.64, 2.23, 8.96], [3.88, 9.86, 8.96], [0.3, 1.3, 9.08], [2.21, 8.93, 9.08], [4.78, 13.77, 9.3], [2.74, 6.15, 9.3], [1.39, 12.43, 9.17], [1.12, 4.81, 9.17], [2.07, 3.26, 9.83], [0.43, 10.89, 9.83], [4.73, 8.42, 10.17], [2.79, 0.79, 10.17], [2.07, 13.18, 10.7], [0.44, 5.56, 10.7], [3.74, 14.34, 10.97], [3.78, 6.72, 10.97], [1.31, 9.14, 10.99], [1.2, 1.51, 10.99], [2.94, 10.35, 11.1], [4.58, 2.72, 11.1], [2.08, 7.65, 11.64], [0.43, 0.02, 11.64], [2.96, 5.08, 11.99], [4.56, 12.71, 11.99], [2.1, 2.35, 12.49], [0.4, 9.98, 12.49], [3.75, 3.59, 12.62], [3.77, 11.22, 12.62], [1.25, 13.63, 12.66], [1.25, 6.0, 12.66], [2.95, 14.78, 12.81], [4.57, 7.15, 12.81], [0.36, 4.27, 13.37], [2.15, 11.9, 13.37], [2.91, 9.45, 13.79], [4.61, 1.83, 13.79], [3.75, 0.15, 14.3], [3.77, 7.78, 14.3], [0.36, 14.39, 14.37], [2.15, 6.77, 14.37], [4.65, 11.45, 14.49], [2.87, 3.82, 14.49], [1.26, 10.44, 14.56], [1.24, 2.81, 14.56], [2.1, 1.14, 15.07], [0.4, 8.76, 15.07], [4.65, 6.32, 15.49], [2.87, 13.95, 15.49], [2.07, 11.06, 16.05], [0.44, 3.44, 16.05], [3.76, 12.21, 16.2], [3.76, 4.59, 16.2], [1.26, 7.0, 16.24], [1.24, 14.63, 16.24], [2.91, 8.24, 16.37], [4.61, 0.61, 16.37], [2.07, 5.52, 16.89], [0.44, 13.14, 16.89], [2.95, 2.96, 17.25], [4.57, 10.58, 17.25], [2.1, 0.23, 17.77], [0.4, 7.86, 17.77], [3.75, 1.47, 17.89], [3.77, 9.1, 17.89], [1.25, 11.51, 17.94], [1.25, 3.89, 17.94], [2.95, 12.66, 18.08], [4.57, 5.04, 18.08], [0.36, 2.15, 18.65], [2.15, 9.78, 18.65], [2.91, 7.34, 19.07], [4.61, 14.96, 19.07], [3.75, 13.29, 19.57], [3.77, 5.66, 19.57], [0.36, 12.28, 19.65], [2.15, 4.65, 19.65], [4.65, 9.33, 19.76], [2.87, 1.71, 19.76], [1.26, 8.32, 19.84], [1.24, 0.69, 19.84], [2.1, 14.27, 20.34], [0.4, 6.65, 20.34], [4.65, 4.2, 20.76], [2.87, 11.83, 20.76], [2.07, 8.95, 21.33], [0.44, 1.32, 21.33], [3.76, 10.1, 21.47], [3.76, 2.47, 21.47], [1.26, 4.88, 21.52], [1.24, 12.51, 21.52], [2.91, 6.12, 21.64], [4.61, 13.75, 21.64], [2.08, 3.42, 22.17], [0.42, 11.05, 22.21], [2.93, 0.83, 22.49], [4.61, 8.52, 22.47], [2.06, 13.37, 23.07], [0.48, 5.8, 23.02], [3.67, 14.58, 23.13], [3.83, 7.0, 23.04], [1.2, 9.45, 23.28], [1.25, 1.76, 23.23], [2.86, 10.65, 23.55], [4.64, 2.97, 23.37], [0.2, 0.07, 24.03], [2.35, 7.82, 24.03], [2.97, 5.31, 24.25], [4.6, 12.81, 24.49], [3.6, 11.25, 25.06], [3.82, 3.63, 24.85], [0.06, 9.91, 25.08], [2.28, 2.54, 24.87], [4.77, 7.19, 24.87], [2.7, 14.92, 24.99], [1.36, 6.22, 25.06], [1.09, 13.91, 25.29], [2.18, 12.43, 25.83], [0.48, 4.66, 25.68], [4.79, 2.33, 26.11], [2.62, 9.89, 26.27], [2.02, 7.02, 26.56], [0.15, 14.56, 26.71], [3.49, 8.18, 25.9], [3.76, 0.7, 26.22], [1.47, 3.05, 26.83], [0.84, 9.77, 27.03], [2.97, 4.2, 26.74], [4.96, 11.31, 27.3], [2.26, 1.48, 27.36], [4.7, 8.35, 27.4], [3.73, 4.13, 45.2], [1.22, 4.12, 45.12], [1.22, 4.13, 42.62], [3.73, 4.13, 42.61], [3.73, 4.13, 40.01], [1.22, 4.13, 40.01], [1.22, 4.13, 37.41], [3.73, 4.13, 37.41], [3.73, 4.13, 34.8], [1.22, 4.13, 34.8], [1.21, 4.16, 32.27], [3.71, 4.12, 32.2], [3.67, 3.99, 29.18], [1.05, 3.76, 28.59], [3.73, 9.21, 45.2], [1.22, 9.21, 45.12], [1.22, 9.21, 42.62], [3.73, 9.21, 42.61], [3.73, 9.21, 40.01], [1.22, 9.21, 40.01], [1.22, 9.21, 37.41], [3.73, 9.21, 37.41], [3.73, 9.21, 34.8], [1.22, 9.21, 34.8], [1.22, 9.18, 32.23], [3.73, 9.19, 32.05], [3.72, 9.38, 29.48], [1.37, 9.49, 28.95], [1.22, 6.67, 45.2], [3.73, 6.66, 45.12], [3.73, 6.67, 42.62], [1.22, 6.67, 42.61], [1.22, 6.67, 40.01], [3.73, 6.67, 40.01], [3.73, 6.67, 37.41], [1.22, 6.67, 37.41], [1.22, 6.67, 34.8], [3.73, 6.67, 34.8], [3.71, 6.63, 31.99], [1.2, 6.68, 32.23], [1.1, 6.69, 28.83], [3.67, 6.44, 29.58], [3.73, 14.3, 45.2], [1.22, 14.29, 45.12], [1.22, 14.3, 42.62], [3.73, 14.3, 42.61], [3.73, 14.3, 40.01], [1.22, 14.3, 40.01], [1.22, 14.3, 37.41], [3.73, 14.3, 37.41], [3.73, 14.3, 34.8], [1.22, 14.3, 34.8], [1.23, 14.28, 32.25], [3.74, 14.3, 32.28], [3.76, 14.3, 29.46], [1.26, 14.3, 29.83], [1.22, 11.75, 45.2], [3.73, 11.75, 45.12], [3.73, 11.76, 42.62], [1.22, 11.76, 42.61], [1.22, 11.76, 40.01], [3.73, 11.76, 40.01], [3.73, 11.76, 37.41], [1.22, 11.76, 37.41], [1.22, 11.76, 34.8], [3.73, 11.76, 34.8], [3.71, 11.78, 32.2], [1.2, 11.68, 32.24], [1.18, 11.97, 29.52], [3.66, 11.82, 29.84], [1.22, 1.58, 45.2], [3.73, 1.58, 45.12], [3.73, 1.59, 42.62], [1.22, 1.59, 42.61], [1.22, 1.59, 40.01], [3.73, 1.59, 40.01], [3.73, 1.59, 37.41], [1.22, 1.59, 37.41], [1.22, 1.59, 34.8], [3.73, 1.59, 34.8], [3.75, 1.59, 32.22], [1.24, 1.66, 32.25], [1.26, 1.39, 29.68], [3.81, 1.58, 29.83]], "relaxed_positions_A": [[2.72, 7.2, 6.64], [4.8, 14.83, 6.64], [2.23, 4.47, 7.4], [0.28, 12.09, 7.39], [3.44, 5.85, 7.58], [4.08, 13.48, 7.58], [1.29, 0.38, 7.62], [1.21, 8.01, 7.61], [2.84, 1.59, 7.52], [4.68, 9.22, 7.52], [0.29, 6.28, 7.92], [2.21, 13.91, 7.92], [2.96, 11.53, 8.47], [4.57, 3.9, 8.48], [3.64, 2.23, 8.96], [3.88, 9.86, 8.96], [0.3, 1.3, 9.08], [2.21, 8.93, 9.08], [4.78, 13.77, 9.3], [2.74, 6.15, 9.3], [1.39, 12.43, 9.17], [1.12, 4.81, 9.17], [2.07, 3.26, 9.83], [0.43, 10.89, 9.83], [4.73, 8.42, 10.17], [2.79, 0.79, 10.17], [2.07, 13.18, 10.7], [0.44, 5.56, 10.7], [3.74, 14.34, 10.97], [3.78, 6.72, 10.97], [1.31, 9.14, 10.99], [1.2, 1.51, 10.99], [2.94, 10.35, 11.1], [4.58, 2.72, 11.1], [2.08, 7.65, 11.64], [0.43, 0.02, 11.64], [2.96, 5.08, 11.99], [4.56, 12.71, 11.99], [2.1, 2.35, 12.49], [0.4, 9.98, 12.49], [3.75, 3.59, 12.62], [3.77, 11.22, 12.62], [1.25, 13.63, 12.66], [1.25, 6.0, 12.66], [2.95, 14.78, 12.81], [4.57, 7.15, 12.81], [0.36, 4.27, 13.37], [2.15, 11.9, 13.37], [2.91, 9.45, 13.79], [4.61, 1.83, 13.79], [3.75, 0.15, 14.3], [3.77, 7.78, 14.3], [0.36, 14.39, 14.37], [2.15, 6.77, 14.37], [4.65, 11.45, 14.49], [2.87, 3.82, 14.49], [1.26, 10.44, 14.56], [1.24, 2.81, 14.56], [2.1, 1.14, 15.07], [0.4, 8.76, 15.07], [4.65, 6.32, 15.49], [2.87, 13.95, 15.49], [2.07, 11.06, 16.05], [0.44, 3.44, 16.05], [3.76, 12.21, 16.2], [3.76, 4.59, 16.2], [1.26, 7.0, 16.24], [1.24, 14.63, 16.24], [2.91, 8.24, 16.37], [4.61, 0.61, 16.37], [2.07, 5.52, 16.89], [0.44, 13.14, 16.89], [2.95, 2.96, 17.25], [4.57, 10.58, 17.25], [2.1, 0.23, 17.77], [0.4, 7.86, 17.77], [3.75, 1.47, 17.89], [3.77, 9.1, 17.89], [1.25, 11.51, 17.94], [1.25, 3.89, 17.94], [2.95, 12.66, 18.08], [4.57, 5.04, 18.08], [0.36, 2.15, 18.65], [2.15, 9.78, 18.65], [2.91, 7.34, 19.07], [4.61, 14.96, 19.07], [3.75, 13.29, 19.57], [3.77, 5.66, 19.57], [0.36, 12.28, 19.65], [2.15, 4.65, 19.65], [4.65, 9.33, 19.76], [2.87, 1.71, 19.76], [1.26, 8.32, 19.84], [1.24, 0.69, 19.84], [2.1, 14.27, 20.34], [0.4, 6.65, 20.34], [4.65, 4.2, 20.76], [2.87, 11.83, 20.76], [2.07, 8.95, 21.33], [0.44, 1.32, 21.33], [3.76, 10.1, 21.47], [3.76, 2.47, 21.47], [1.26, 4.88, 21.52], [1.24, 12.51, 21.52], [2.91, 6.12, 21.64], [4.61, 13.75, 21.64], [2.08, 3.41, 22.15], [0.43, 11.04, 22.19], [2.93, 0.83, 22.49], [4.61, 8.51, 22.46], [2.06, 13.36, 23.05], [0.48, 5.79, 23.02], [3.67, 14.59, 23.16], [3.84, 7.0, 23.07], [1.2, 9.45, 23.3], [1.24, 1.76, 23.24], [2.87, 10.64, 23.53], [4.63, 2.97, 23.37], [0.22, 0.06, 24.01], [2.34, 7.8, 24.03], [2.96, 5.3, 24.25], [4.6, 12.81, 24.48], [3.62, 11.23, 25.06], [3.8, 3.6, 24.87], [0.06, 9.91, 25.06], [2.25, 2.55, 24.87], [4.77, 7.18, 24.88], [2.72, 14.92, 24.99], [1.37, 6.19, 25.08], [1.1, 13.88, 25.29], [2.19, 12.43, 25.83], [0.46, 4.65, 25.68], [4.76, 2.3, 26.11], [2.61, 9.88, 26.24], [2.02, 7.0, 26.58], [0.17, 14.54, 26.7], [3.49, 8.17, 25.91], [3.75, 0.67, 26.3], [1.45, 3.05, 26.86], [0.84, 9.79, 27.05], [2.96, 4.18, 26.75], [4.93, 11.32, 27.27], [2.22, 1.47, 27.36], [4.7, 8.36, 27.39], [3.72, 4.12, 45.22], [1.21, 4.11, 45.14], [1.21, 4.12, 42.64], [3.72, 4.12, 42.63], [3.72, 4.12, 40.03], [1.21, 4.12, 40.03], [1.21, 4.12, 37.42], [3.72, 4.12, 37.42], [3.72, 4.12, 34.82], [1.21, 4.12, 34.82], [1.2, 4.16, 32.3], [3.7, 4.12, 32.13], [3.66, 4.0, 29.26], [1.03, 3.76, 28.61], [3.72, 9.2, 45.22], [1.21, 9.2, 45.14], [1.21, 9.2, 42.64], [3.72, 9.2, 42.63], [3.72, 9.2, 40.03], [1.21, 9.2, 40.03], [1.21, 9.2, 37.42], [3.72, 9.2, 37.42], [3.72, 9.2, 34.82], [1.21, 9.2, 34.82], [1.21, 9.17, 32.27], [3.72, 9.18, 32.06], [3.72, 9.36, 29.51], [1.38, 9.5, 28.93], [1.21, 6.66, 45.22], [3.72, 6.65, 45.14], [3.72, 6.66, 42.64], [1.21, 6.66, 42.63], [1.21, 6.66, 40.03], [3.72, 6.66, 40.03], [3.72, 6.66, 37.42], [1.21, 6.66, 37.42], [1.21, 6.66, 34.82], [3.72, 6.66, 34.82], [3.7, 6.63, 32.01], [1.19, 6.67, 32.2], [1.1, 6.7, 28.88], [3.66, 6.49, 29.59], [3.72, 14.29, 45.22], [1.21, 14.28, 45.14], [1.21, 14.29, 42.64], [3.72, 14.29, 42.63], [3.72, 14.29, 40.03], [1.21, 14.29, 40.03], [1.21, 14.29, 37.42], [3.72, 14.29, 37.42], [3.72, 14.29, 34.82], [1.21, 14.29, 34.82], [1.22, 14.27, 32.28], [3.74, 14.3, 32.25], [3.76, 14.28, 29.53], [1.26, 14.29, 29.86], [1.21, 11.74, 45.22], [3.72, 11.74, 45.14], [3.72, 11.75, 42.64], [1.21, 11.74, 42.63], [1.21, 11.75, 40.03], [3.72, 11.75, 40.03], [3.72, 11.75, 37.42], [1.21, 11.75, 37.42], [1.21, 11.75, 34.82], [3.72, 11.75, 34.82], [3.71, 11.77, 32.24], [1.19, 11.68, 32.23], [1.18, 11.96, 29.58], [3.66, 11.8, 29.86], [1.21, 1.57, 45.22], [3.72, 1.57, 45.14], [3.72, 1.58, 42.64], [1.21, 1.57, 42.63], [1.21, 1.58, 40.03], [3.72, 1.58, 40.03], [3.72, 1.58, 37.42], [1.21, 1.58, 37.42], [1.21, 1.58, 34.82], [3.72, 1.58, 34.82], [3.74, 1.58, 32.23], [1.23, 1.65, 32.25], [1.25, 1.37, 29.71], [3.81, 1.56, 29.82]], "largest_force_eV_per_A": 0.06}, "run_times": ["structure search with the learned potential PET-MAD and D3 (228 atoms): 611 s on 16 vCPUs (AMD EPYC).", "r²SCAN+rVV10 potentials and edges of a bulk crystal in our DFT code, 2 runs (2 to 36 atoms): 6 to 7 s each on 16 vCPUs (AMD EPYC, Intel Xeon).", "HSE06 band edges of a bulk crystal in our DFT code (36 atoms): 15 s on 60 vCPUs (AMD EPYC).", "HSE06 band edges of a bulk crystal in our DFT code (2 atoms): 6 s on 16 vCPUs (Intel Xeon).", "r²SCAN+rVV10 relaxation of a slab in our DFT code, 3 runs (84 to 228 atoms): 48 to 911 s each on 16 vCPUs (AMD EPYC).", "r²SCAN+rVV10 single point of a slab in our DFT code, 3 runs (84 to 228 atoms): 19 to 340 s each on 16 vCPUs (AMD EPYC)."]}